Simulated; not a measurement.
{"formula": "CaY3Ag4", "space_group": "P4/mmm", "property": "orbital make-up of the electronic states", "method": {"name": "r²SCAN, with Löwdin's projections of the states", "program": "our DFT code", "known_error": "In our tests on 61 crystals, our DFT code and VASP agreed within 0.05 eV on a centre and 1 point on a share nine times in ten, but another choice of orbitals often changes a share by 10 to 60% of itself, and typically moves a centre by 0.1 eV, or by 0.3 for an early metal's d and 0.7 for a metal's p."}, "notes": ["Our DFT code projects the states on free atoms' orbitals, made orthogonal by Löwdin's method, and our own script averages over energy, so counts and shares are approximate.", "A shell's centre is the mean energy of the middle 80% of its filled states, over all its element's atoms, and its marks are the means around their 10% and 90% points. Its count includes its share of the bonds, so a formally empty shell has one too.", "Energies are from the Fermi level, and states are counted down to −12 eV, or −17 for Y 4d. A shell may have gaps between its marks, so its centre is a mean and needn't be a level. Weight in a distant band can pull a mark far out, and the centre too.", "Densities of states are of both spins, and are converged to about 5%, except beside narrow peaks and in dips. Those at the Fermi level are averaged over about 0.1 eV, so beside a steep edge they take in its tail.", "The rest of the states lies in shells that aren't named, such as most elements' outer s, or in no orbital, as between the atoms. Most metals' empty p shells aren't projected on, so their neighbours' counts and shares take in part of that weight.", "The empty d shell of Ca is projected on for the shares, and not for the counts.", "The d shells of Ca and Y are wide enough to take in part of the neighbours' states, so their weight in the filled states and at the Fermi level can be too high."], "caution": "The crystal's structure or ground state is in some doubt; see the notes after the results.", "values": {"filled_shells": {"Y 4d": {"electrons_per_atom": 2.2, "centre_eV": -1.86, "lower_mark_eV": -5.3, "upper_mark_eV": -0.2}, "Ag 4d": {"electrons_per_atom": 9.8, "centre_eV": -5.15, "lower_mark_eV": -5.5, "upper_mark_eV": -4.7}}, "states_at_the_fermi_level_per_eV_per_atom": 0.6, "mean_states_per_eV_per_atom_in_ranges_from_the_fermi_level": {"−1.5 to 0 eV": 0.53, "−0.3 to 0 eV": 0.72, "0 to 0.3 eV": 0.59, "0 to 1.5 eV": 0.76}, "shares_at_the_fermi_level_percent": {"Y 4d": 55, "Ca 3d": 10, "Ag 4d": 4, "the rest": 31}, "states_at_the_fermi_level_per_eV_per_atom_of_its_element": {"Ca 3d": 0.46, "Y 4d": 0.88, "Ag 4d": 0.054}}, "structure": {"cell": {"a": 3.633, "c": 14.639}, "sites": [["Ca", "1a", 0, 0, 0], ["Y", "1b", 0, 0, 0.5], ["Y", "2g", 0, 0, 0.2525], ["Ag", "2h", 0.5, 0.5, 0.1355], ["Ag", "2h", 0.5, 0.5, 0.3761]], "relaxed_in": "r²SCAN", "starting_structure": "a guess, made by putting other elements into another crystal's structure, and relaxing or resizing it with learned potentials"}, "ground_state": {"method": "r²SCAN", "program": "our DFT code", "energy_above_hull_meV_per_atom": 7, "magnetic_order": "none"}, "notes_on_the_results": {"notes": ["Within 1.5 eV of the Fermi level the density of states, per eV and atom and averaged over about 0.1 eV, is highest (1.46) at +0.65 eV. It stays above half of that from +0.43 to +0.88 eV. Within 1.5 eV of the Fermi level it is lowest (0.20) at the lower end of that range.", "The remaining notes are on the crystal's structure and ground state.", "Learned potentials relaxed some other structures of this formula and put them higher, and DFT didn't calculate them, so one may still be lower."]}, "run_times": {"this_property": ["Our DFT code, r²SCAN single point with density of states, 2 runs (8 atoms, 300 k-points, 1,620-point k-mesh for the density of states): 14 to 15 s each on 16 vCPUs (AMD EPYC).", "Of these, the runs added for the analysis of the shells (methods run: r²SCAN) used 4.0 vCPU-minutes.", "Of these, the runs added for the analysis of the Fermi level (methods run: r²SCAN) used 3.7 vCPU-minutes.", "A calculation may also rest on runs that weren't added for it."]}}